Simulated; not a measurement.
{"material": "Pm-3m YZn(111) on Pnma SrCaSi(100)", "family": "metals on semiconductors and insulators", "design": {"substrate": "SrCaSi", "film": "YZn", "fit": 1}, "method": "One abrupt interface between two stoichiometric slabs in vacuum, at 0 K, with the film strained to the substrate. Indices are on the axes of each space group's standard setting. Each crystal was relaxed beforehand in r²SCAN+rVV10 in VASP. The learned potential PET-MAD ranked its faces and endings, and with D3 chose the arrangement, and but for magnetic metals and some other magnets set the film's thinning and inner displacements and each slab's far face, which DFT holds as they are. r²SCAN+rVV10 in our DFT code (PAW, 480 eV, dipole correction) relaxed up to 6 Å on each side of the interface, and the same atoms of each slab alone, for up to three pairs of endings. The values are those of the pair with the highest work of separation less the cost of its two cuts, which is the potential's less what the bare slabs gain in DFT. Band edges are those of the unstrained bulk crystals in HSE06, plus any spin–orbit shift from r²SCAN in VASP, lined up by the atoms' potentials in each slab's middle, and followed to the interface along any field there.", "check_against_measurements": {"summary": "The barriers were compared with published measurements on 249 pairs, whatever face was measured and with a pair's two barriers related by its measured gap, and were 0.45 eV off for electrons and 0.53 for holes (root mean square), with the largest misses on wide gaps. Their differences between two substrates under one metal beat predicting none, though for electrons only narrowly without the gaps of over 5 eV, but those between two metals on one substrate didn't: they were 0.44 eV off against 0.38, though 70% of those measured at 0.2 eV or more had the right sign. The works were compared with those of 62 pairs, mostly from liquid drops on ceramics or glass and then raised by 28% (the median by which the solid metals' calculated surface energies exceed their liquids' measured surface tensions), and were 0.76 J/m² too high on average, most of all on nitrides, SiC and diamond, and their differences were worse than predicting none (1.04 against 0.54 J/m²). The dipole is unchecked. Where two metals' barriers were calculated to differ by 0.65 eV or more, the measured difference was typically a third of that, so a ranking of metals is the calculation's, and may not hold in real contacts. The 25 electron barriers that were calculated at 0.6 eV or less, with 1.5 eV or more for holes, were 0.5 eV too low on average. About a fifth of the library was added after this comparison: most of its magnets, ordered alloys and semimetals, every crystal of over 24 atoms, and those with Pr, Nd or a noble gas. Eleven electron barriers with those metals, seven of them Cr's, were then 0.77 eV off, or 0.43 without Cr on BN, which was 2.2 eV too low. Three more were stopped unfinished.", "properties": {"electron barrier": {"bar": "missed, with an error in a change of substrate of 0.63 eV, against a bar of 0.40 and 1.31 for predicting no change", "least_change_taken_as_resolved": "0.65 eV"}, "hole barrier": {"bar": "missed, with an error in a change of substrate of 0.80 eV, against a bar of 0.40 and 1.71 for predicting no change", "least_change_taken_as_resolved": "0.8 eV"}}, "failed": {"a barrier's change between two metals on one substrate": "an error of 0.44 eV, against a bar of 0.40 and 0.38 for predicting no change", "work of separation": "an error in a change of 1.04 J/m², against a bar of 0.45 and 0.54 for predicting no change"}}, "known_limit": "Against measurements of liquid metals on crystals with a gap, this method's works of separation did worse than predicting no change. They are those of ideal, clean faces, and can be many times the measured ones, above all on diamond, SiC and nitrides.", "warnings": ["Nothing tests how far the two crystals would react in time, or whether this interface could be grown. Other faces, endings or oxygen contents can give very different values."], "caution": "Some of these results are doubtful; see the notes after them.", "substrate": {"formula": "SrCaSi", "space_group": "Pnma", "lattice_lengths_A": [8.066, 4.911, 9.105], "face": "(100)", "cells_in_the_ending": 1, "outer_planes_before_relaxing": "Sr, Ca at 1.0 Å, Si₂ at 1.8 Å, Ca at 2.7 Å", "on_the_relaxed_bare_face": "each element's outermost atom lies at a depth of 0.0 Å for Sr, 0.6 Å for Ca and 1.3 Å for Si", "hse06_gap_eV": 0.84, "r2scan_rvv10_gap_without_spin_orbit_coupling_eV": 0.67, "spin_orbit_coupling_included": true, "bare_ionisation_energy_eV": 2.45, "bare_electron_affinity_eV": 1.61}, "film": {"formula": "YZn", "space_group": "Pm-3m", "lattice_lengths_A": [3.553, 3.553, 3.553], "face": "(111)", "cells_in_the_ending": 1, "outer_planes_before_relaxing": "Zn, Y at 1.0 Å, Zn at 2.1 Å", "on_the_relaxed_bare_face": "each element's outermost atom lies at a depth of 0.0 Å for Zn and 0.7 Å for Y", "note": "The lattice lengths are the unstrained crystal's, and the bare levels the strained film's.", "bare_work_function_eV": 3.77}, "fit": "2 cells of YZn(111) on 1 of SrCaSi(100), with [10-1] along [010], in 44.7 Å² and 60 atoms; the film is strained by +4.6% and −2.3% in the plane and −0.6% along its normal", "values": {"electron_barrier_eV": 0.03, "hole_barrier_eV": 0.81, "work_of_separation_J_per_m2": 1.59, "shortest_distance_across_A": 2.55, "interface_dipole_eV": 2.13}, "standard_errors": {"work_of_separation_J_per_m2": 0.06, "electron_barrier_eV": 0.24, "hole_barrier_eV": 0.24, "interface_dipole_eV": 0.73, "shortest_distance_across_A": 0.24}, "definitions": {"electron_barrier_eV": "The substrate's conduction edge less the Fermi level.", "hole_barrier_eV": "The Fermi level less the substrate's valence edge.", "work_of_separation_J_per_m2": "The energy to part the interface into two relaxed slabs, with the film still strained.", "shortest_distance_across_A": "The shortest distance between an atom of the substrate and one of the film.", "interface_dipole_eV": "How far joining raises the film's levels against the substrate's, from where a common vacuum level puts them.", "standard_errors": "Rough allowances for tied endings, a field in a slab, charge in r²SCAN's bands or a semimetal's gap on the k-mesh. They aren't statistical, and leave out the method's own error."}, "search": ["the learned potential PET-MAD, with D3's dispersion, relaxed 32 placings of 2 pairs of endings, and has a work of separation of 1.56 J/m² for this one", "SrCaSi ends, before relaxing and in one cell of its face, in Sr, Ca at 1.0 Å, Si₂ at 1.8 Å, Ca at 2.7 Å", "YZn ends, before relaxing and in one cell of its face, in Zn, Y at 1.0 Å, Zn at 2.1 Å"], "other_endings": ["in the same DFT with YZn ending in Y, Zn at 1.0 Å, Y at 2.1 Å, which ranks 0.12 J/m² behind: electron barrier 0.29 eV, hole barrier 0.55 eV, dipole +0.73 eV and work of separation 1.46 J/m², with a bare work function of 2.63 eV for YZn and Y–Si nearest across (its joined cell's furthest atom, of Sr, moved 0.62 Å)", "another pair of endings ties with the first, in this ranking or in the potential's alone, so its values could have come first"], "bonding": "shortest distance across 2.55 Å (Zn–Si, the film's atom first); contacts within 1.17 times their covalent radii and 0.7 Å of both atoms' shortest: Zn–Si 4.5 per nm² at 2.55–2.59 Å, Zn–Ca 8.9 per nm² at 3.09–3.19 Å, Zn–Sr 6.7 per nm² at 3.15–3.17 Å, Y–Ca 4.5 per nm² at 3.65 Å, Y–Sr 6.7 per nm² at 3.68–3.79 Å", "structure": {"cell_A": [[4.911, 0.0, 0.0], [0.0, 9.105, 0.0], [0.0, 0.0, 50.4]], "symbols": "Sr Ca Si Si Ca Sr Sr Ca Si Si Ca Sr Sr Ca Si Si Ca Sr Sr Ca Si Si Ca Sr Sr Ca Si Si Ca Sr Sr Ca Si Si Ca Sr Y Zn Y Zn Y Zn Y Zn Y Zn Y Zn Y Zn Y Zn Y Zn Y Zn Y Zn Y Zn", "substrate_atoms": 36, "positions_from_the_learned_potential_A": [[1.23, 7.4, 7.57], [1.22, 3.65, 8.2], [3.68, 5.57, 8.81], [1.23, 0.95, 9.39], [3.68, 8.55, 9.97], [3.68, 2.92, 10.92], [1.23, 6.2, 11.3], [1.23, 0.66, 12.38], [3.68, 8.14, 13.01], [1.23, 3.59, 13.28], [3.68, 5.23, 13.97], [3.68, 1.63, 14.99], [1.23, 7.47, 15.34], [1.23, 3.88, 16.36], [3.68, 5.52, 17.04], [1.23, 0.97, 17.32], [3.68, 8.43, 18.01], [3.68, 2.92, 19.02], [1.23, 6.19, 19.37], [1.23, 0.67, 20.39], [3.68, 8.14, 21.08], [1.23, 3.59, 21.35], [3.68, 5.23, 22.04], [3.68, 1.63, 23.06], [1.23, 7.47, 23.4], [1.23, 3.88, 24.42], [3.68, 5.52, 25.11], [1.23, 0.97, 25.38], [3.68, 8.48, 26.12], [3.68, 3.02, 27.09], [1.22, 6.1, 27.29], [1.23, 0.62, 28.47], [3.69, 8.1, 29.2], [1.24, 3.62, 29.38], [1.23, 6.6, 30.59], [3.69, 2.12, 30.63], [1.24, 6.74, 42.83], [1.24, 0.68, 41.99], [3.69, 8.24, 40.93], [1.24, 6.72, 39.9], [1.23, 0.64, 38.89], [3.69, 8.22, 37.88], [1.23, 6.7, 36.83], [1.24, 0.61, 35.89], [3.69, 8.21, 34.79], [1.24, 6.69, 33.72], [1.23, 0.59, 32.93], [3.69, 8.13, 31.79], [3.69, 2.18, 42.83], [3.69, 5.24, 41.99], [1.24, 3.69, 40.93], [3.69, 2.16, 39.9], [3.69, 5.2, 38.89], [1.23, 3.67, 37.88], [3.69, 2.14, 36.85], [3.69, 5.17, 35.87], [1.23, 3.66, 34.84], [3.69, 2.17, 33.8], [3.69, 5.17, 32.89], [1.23, 3.65, 31.9]], "relaxed_positions_A": [[1.23, 7.4, 7.57], [1.22, 3.65, 8.2], [3.68, 5.57, 8.81], [1.23, 0.95, 9.39], [3.68, 8.55, 9.97], [3.68, 2.92, 10.92], [1.23, 6.2, 11.3], [1.23, 0.66, 12.38], [3.68, 8.14, 13.01], [1.23, 3.59, 13.28], [3.68, 5.23, 13.97], [3.68, 1.63, 14.99], [1.23, 7.47, 15.34], [1.23, 3.88, 16.36], [3.68, 5.52, 17.04], [1.23, 0.97, 17.32], [3.68, 8.43, 18.01], [3.68, 2.92, 19.02], [1.23, 6.19, 19.37], [1.23, 0.67, 20.39], [3.68, 8.14, 21.08], [1.23, 3.59, 21.35], [3.68, 5.23, 22.04], [3.68, 1.63, 23.06], [1.23, 7.47, 23.4], [1.23, 3.88, 24.42], [3.68, 5.52, 25.11], [1.23, 0.97, 25.38], [3.68, 8.46, 26.16], [3.68, 3.01, 27.13], [1.22, 6.07, 27.34], [1.23, 0.6, 28.51], [3.69, 8.07, 29.23], [1.23, 3.58, 29.39], [1.23, 6.56, 30.63], [3.69, 2.12, 30.65], [1.24, 6.82, 42.86], [1.23, 0.76, 42.02], [3.69, 8.32, 40.96], [1.24, 6.8, 39.93], [1.23, 0.72, 38.92], [3.69, 8.3, 37.91], [1.23, 6.75, 36.85], [1.23, 0.64, 35.9], [3.69, 8.22, 34.79], [1.23, 6.68, 33.71], [1.23, 0.59, 32.93], [3.69, 8.13, 31.82], [3.69, 2.26, 42.86], [3.69, 5.32, 42.02], [1.24, 3.77, 40.96], [3.69, 2.24, 39.93], [3.69, 5.28, 38.92], [1.23, 3.75, 37.91], [3.69, 2.18, 36.88], [3.69, 5.18, 35.9], [1.23, 3.67, 34.84], [3.69, 2.18, 33.8], [3.69, 5.15, 32.93], [1.23, 3.65, 31.94]], "largest_force_eV_per_A": 0.017}, "notes_on_the_results": {"warnings": ["The Fermi level has reached r²SCAN's own conduction band, whose carriers hold it back, so the barriers are less sure. The edges are read just behind the relaxed atoms.", "The joined cell has rearranged, moving an atom of Ca in SrCaSi by 2.8 Å, and another search could end elsewhere."]}, "run_times": ["structure search with the learned potential PET-MAD and D3 (60 atoms): 147 s on 16 vCPUs (AMD EPYC).", "r²SCAN+rVV10 potentials and edges of a bulk crystal in our DFT code (12 atoms): 6 s on 16 vCPUs (AMD EPYC).", "HSE06 band edges of a bulk crystal in our DFT code (12 atoms): 9 s on 16 vCPUs (AMD EPYC).", "r²SCAN+rVV10 relaxation of a slab in our DFT code, 5 runs (24 to 60 atoms): 27 to 239 s each on 16 vCPUs (Intel Xeon).", "r²SCAN+rVV10 single point of a slab in our DFT code, 5 runs (24 to 60 atoms): 33 to 485 s each on 16 vCPUs (AMD EPYC, Intel Xeon)."]}